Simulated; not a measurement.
{"property": "how strain changes a point defect's energies", "host": "3C-SiC", "formula": "SiC", "defect": "Mn on a site of Si", "symbol": "Mn_Si", "method": "Plane-wave PAW DFT, in a supercell of 256 sites with one k-point away from Γ, Gaussian smearing of 0.01 eV and no symmetry, at 0 K and without vibrations, dispersion or spin–orbit coupling. Each charge starts from its own lowest site, structure and spin, which a search of many sites, rebonded shapes and random moves had found in r²SCAN and HSE06, without strain. HSE06 relaxed the atoms to 0.005 eV/Å without strain, and to 0.01 at each strain of the series. DD-r²SCAN and r²SCAN each moved the atoms again, without strain. Each method has its own lattice and elastic constants, and its cutoff's middle is 390 eV in HSE06, 570 eV in DD-r²SCAN and 570 eV in r²SCAN. DD-r²SCAN is a dielectric-dependent global hybrid on r²SCAN, whose 15.3% of exact exchange is the inverse of r²SCAN's optical permittivity. G₀W₀ gives only the slope of the host's gap, on r²SCAN's orbitals and lattice and among 6×6×6 k-points. Each relaxed cell was searched for lower electronic states, with an open shell's net spin held. A strained one starts from the unstrained structure and magnetic order, so another form may come lower under strain. Dipoles come from the stress less the perfect supercell's, averaged over the defect's own symmetry. Charged formation energies have Kumagai and Oba's correction, with r²SCAN's static permittivity and its slope in the strain. Their dipoles take the band edge's own slope, in place of the program's estimated offset.", "known_error": "Against measurements, and as a share of their mean size, HSE06 missed the volumes of 12 dopants in Si, Ge, GaAs and diamond by 20% on average, the pressure shifts of 16 levels in Si, Ge, GaAs and InP by 19%, and the traceless dipoles of 6 defects in Si and diamond by 26%, with every clear sign right. Most of those levels' shifts are largely the band's own. No other host was checked, and so no oxide or nitride.", "definitions": "Strain and stress are positive in tension. The conventional cell's a lies along x and its b in the plane of x and y, and tensors are listed as xx, yy, zz, yz, xz and xy. The elastic dipole is minus the formation energy's slope in the strain, with the atoms' chemical potentials fixed. The relaxation volume is that energy's slope in the pressure, where 1 Å³ is 6.24 meV/GPa. It's the crystal's change of volume at a fixed number of sites. An atom's listed neighbours are only its nearest, and may leave out bonds that are over about a tenth longer. A charged defect's values depend on where its electrons go, and have the Fermi level tied to the valence band's top unless they name the conduction band. Where a strain splits either edge, dipoles and slopes take its mean, while the series takes the highest valence state and the lowest conduction one. Under biaxial strain the crystal is a film on the named plane with a free face, and under uniaxial stress a bar along the named direction with free sides, both by linear elasticity. Slopes are for the printed orientation under each equivalent plane or direction. The series takes at each sign the one that lowers the energy most, as if the defect could turn. Each charge is oriented and turned by itself, so the difference of two charges' printed slopes needn't be a level's.", "notes": ["By the search it can also take the charge -2, at which it wasn't strained."], "host_crystal": {"space_group": "F-43m", "a_b_c_Å": {"HSE06": [4.349, 4.349, 4.349], "DD-r²SCAN": [4.344, 4.344, 4.344], "r²SCAN": [4.357, 4.357, 4.357]}, "volume_per_atom_Å3": {"HSE06": 10.28, "DD-r²SCAN": 10.25, "r²SCAN": 10.34}, "bulk_modulus_GPa": {"HSE06": 232, "DD-r²SCAN": 235, "r²SCAN": 226}, "elastic_constants_in_HSE06_GPa": {"C11": 416, "C12": 140, "C44": 259}, "band_gap_eV": {"HSE06": 2.22, "DD-r²SCAN": 2.6, "r²SCAN": 1.72}, "gap_under_pressure_meV_per_GPa": {"HSE06": -2.6, "DD-r²SCAN": -1.9, "r²SCAN": -2.8, "G₀W₀": -0.7}, "dipole_to_add_per_unit_charge_for_the_conduction_band_in_HSE06_eV": [-0.6, -0.6, -0.6, 0.0, 0.0, 0.0]}, "states": [{"charge": 1, "net_spin_μB": 2, "structure_in_HSE06": {"point_group_within_0.04_Å": "-43m", "in_words": "One Mn has 4 C at 1.91 Å, and lies on a site of Si, which in the perfect crystal has 4 neighbours at a mean 1.88 Å. The largest moments, in μB, are 2.50 on Mn, -0.10 on C, -0.10 on C and -0.10 on C.", "nearest_atoms_Å": ["Mn 0.00 0.00 0.00", "C 1.10 -1.10 -1.10", "C -1.10 1.10 -1.10", "C -1.10 -1.10 1.10", "C 1.10 1.10 1.10"]}, "Bader_charges_and_volumes_in_HSE06": "Mn +1.27 e and 9.1 Å³; the perfect host's C -2.86 e and 16.3 Å³; the perfect host's Si +2.86 e and 4.3 Å³", "elastic_dipole_eV": {"HSE06": [1.7, 1.7, 1.7, 0.0, 0.0, 0.0], "DD-r²SCAN": [1.9, 1.9, 1.9, 0.0, 0.0, 0.0], "r²SCAN": [1.4, 1.4, 1.4, 0.0, 0.0, 0.0]}, "relaxation_volume_Å3": {"HSE06": 1.2, "DD-r²SCAN": 1.3, "r²SCAN": 1.0}, "relaxation_volume_with_the_Fermi_level_at_the_conduction_band_Å3": {"HSE06": 0.8, "DD-r²SCAN": 1.0, "r²SCAN": 0.5}, "slopes_of_the_formation_energy": {"meV_per_%_of_biaxial_strain": {"(0 0 1), (0 1 0), (1 0 0)": {"HSE06": -23, "DD-r²SCAN": -25, "r²SCAN": -19}}, "meV_per_%_of_strain_under_uniaxial_stress": {"[1 1 0], [1 -1 0], [1 0 -1], [0 1 1], [0 1 -1], [1 0 1]": {"HSE06": -12, "DD-r²SCAN": -13, "r²SCAN": -10}}}}, {"charge": 0, "net_spin_μB": 3, "structure_in_HSE06": {"point_group_within_0.04_Å": "-42m", "in_words": "One Mn has 4 C at 1.96 Å, and lies on a site of Si, which in the perfect crystal has 4 neighbours at a mean 1.88 Å. The largest moments, in μB, are 3.10 on Mn.", "nearest_atoms_Å": ["Mn 0.00 0.00 0.00", "C 1.11 1.17 1.11", "C 1.11 -1.17 -1.11", "C -1.11 1.17 -1.11", "C -1.11 -1.17 1.11"]}, "Bader_charges_and_volumes_in_HSE06": "Mn +1.28 e and 9.4 Å³", "elastic_dipole_eV": {"HSE06": [1.9, 9.4, 1.9, 0.0, 0.0, 0.0], "DD-r²SCAN": [2.1, 9.6, 2.1, 0.0, 0.0, 0.0], "r²SCAN": [1.4, 8.1, 1.4, 0.0, 0.0, 0.0]}, "relaxation_volume_Å3": {"HSE06": 3.0, "DD-r²SCAN": 3.1, "r²SCAN": 2.6}, "slopes_of_the_formation_energy": {"meV_per_%_of_biaxial_strain": {"(0 0 1), (1 0 0)": {"HSE06": -100, "DD-r²SCAN": -103, "r²SCAN": -86}, "(0 1 0)": {"HSE06": 26, "DD-r²SCAN": 21, "r²SCAN": 24}}, "meV_per_%_of_strain_under_uniaxial_stress": {"[1 1 0], [1 -1 0], [0 1 1], [0 1 -1]": {"HSE06": -53, "DD-r²SCAN": -55, "r²SCAN": -46}, "[1 0 -1], [1 0 1]": {"HSE06": 14, "DD-r²SCAN": 11, "r²SCAN": 13}}}}, {"charge": -1, "net_spin_μB": 4, "structure_in_HSE06": {"point_group_within_0.04_Å": "-42m", "in_words": "One Mn has 4 C at 2.01 Å, and lies on a site of Si, which in the perfect crystal has 4 neighbours at a mean 1.88 Å. The largest moments, in μB, are 3.60 on Mn.", "nearest_atoms_Å": ["Mn 0.00 0.00 0.00", "C 1.12 1.18 1.18", "C 1.12 -1.18 -1.18", "C -1.12 1.18 -1.18", "C -1.12 -1.18 1.18"]}, "Bader_charges_and_volumes_in_HSE06": "Mn +1.26 e and 9.8 Å³", "elastic_dipole_eV": {"HSE06": [2.4, 9.7, 9.7, 0.0, 0.0, 0.0], "DD-r²SCAN": [2.7, 10.0, 10.0, 0.0, 0.0, 0.0], "r²SCAN": [1.8, 8.5, 8.5, 0.0, 0.0, 0.0]}, "relaxation_volume_Å3": {"HSE06": 5.0, "DD-r²SCAN": 5.1, "r²SCAN": 4.4}, "relaxation_volume_with_the_Fermi_level_at_the_conduction_band_Å3": {"HSE06": 5.4, "DD-r²SCAN": 5.5, "r²SCAN": 4.9}, "slopes_of_the_formation_energy": {"meV_per_%_of_biaxial_strain": {"(0 0 1), (0 1 0)": {"HSE06": -56, "DD-r²SCAN": -61, "r²SCAN": -48}, "(1 0 0)": {"HSE06": -178, "DD-r²SCAN": -182, "r²SCAN": -158}}, "meV_per_%_of_strain_under_uniaxial_stress": {"[1 1 0], [1 -1 0], [1 0 -1], [1 0 1]": {"HSE06": -30, "DD-r²SCAN": -32, "r²SCAN": -25}, "[0 1 1], [0 1 -1]": {"HSE06": -94, "DD-r²SCAN": -97, "r²SCAN": -84}}}}], "levels": [{"transition": "(+1/0)", "above_the_valence_band_eV": {"HSE06": 1.16, "DD-r²SCAN": 1.33, "r²SCAN": 1.08}, "growth_of_its_distance_from_the_valence_band_meV_per_GPa": {"HSE06": 11, "DD-r²SCAN": 12, "r²SCAN": 10}, "growth_of_its_distance_from_the_conduction_band_meV_per_GPa": {"HSE06": -14, "DD-r²SCAN": -13, "r²SCAN": -13}}, {"transition": "(0/-1)", "above_the_valence_band_eV": {"HSE06": 1.63, "DD-r²SCAN": 1.79, "r²SCAN": 1.51}, "growth_of_its_distance_from_the_valence_band_meV_per_GPa": {"HSE06": 13, "DD-r²SCAN": 13, "r²SCAN": 11}, "growth_of_its_distance_from_the_conduction_band_meV_per_GPa": {"HSE06": -15, "DD-r²SCAN": -15, "r²SCAN": -14}}], "agreement_of_the_methods": "Each of the defect's volumes and slopes has 3 methods. Of the 19 that aren't close to zero, they agree on every sign, and their range is a median 16% of the largest size. They agree on the order of the charges' volumes.", "series_in_HSE06": {"hydrostatic_pressure": {"volume_change_%": [-1.5, 0.0, 1.5], "pressure_GPa": [3.59, 0.0, -3.38], "band_gap_eV": [2.214, 2.224, 2.232], "charge_+1": {"change_in_formation_energy_meV": [25, 0, -27], "the_same_at_the_conduction_band_meV": [16, 0, -18], "mean_distance_from_Mn_to_its_4_nearest_C_Å": [1.895, 1.907, 1.92]}, "charge_0": {"change_in_formation_energy_meV": [65, 0, -66], "mean_distance_from_Mn_to_its_4_nearest_C_Å": [1.948, 1.961, 1.974]}, "charge_-1": {"change_in_formation_energy_meV": [109, 0, -110], "mean_distance_from_Mn_to_its_4_nearest_C_Å": [1.997, 2.01, 2.022]}, "(+1/0)_above_the_valence_band_eV": [1.197, 1.158, 1.119], "(0/-1)_above_the_valence_band_eV": [1.677, 1.633, 1.589]}, "biaxial_strain_on_(0 0 1)_unless_another_is_named": {"strain_%": [-2.0, -1.0, 0.0, 1.0, 2.0], "stress_GPa": [-9.89, -4.78, 0.0, 4.47, 8.65], "volume_change_per_unit_strain": 1.33, "band_gap_eV": [2.02, 2.123, 2.224, 2.052, 1.89], "rise_of_the_valence_top_beyond_its_mean_slope_meV": [89, 42, 0, 77, 153], "what_spin–orbit_coupling_would_add_to_that_rise_meV": [-1, -1, 0, -5, -6], "charge_+1": {"change_in_formation_energy_meV": [114, 60, 0, 50, 87], "the_same_at_the_conduction_band_meV": [-90, -41, 0, -122, -246], "mean_distance_from_Mn_to_its_4_nearest_C_Å": [1.886, 1.896, 1.907, 1.92, 1.932]}, "charge_0": {"plane": ["(0 1 0)", "(0 1 0)", null, "(0 0 1)", "(0 0 1)"], "change_in_formation_energy_meV": [-76, -32, 0, -103, -214], "mean_distance_from_Mn_to_its_4_nearest_C_Å": [1.938, 1.949, 1.961, 1.972, 1.984]}, "charge_-1": {"plane": ["(0 0 1)", "(0 0 1)", null, "(1 0 0)", "(1 0 0)"], "change_in_formation_energy_meV": [2, 9, 0, -258, -519], "mean_distance_from_Mn_to_its_4_nearest_C_Å": [1.987, 1.998, 2.01, 2.02, 2.03]}, "(+1/0)_above_the_valence_band_eV": [0.968, 1.066, 1.158, 1.005, 0.857], "(0/-1)_above_the_valence_band_eV": [1.711, 1.674, 1.633, 1.478, 1.327]}, "uniaxial_stress_along_[1 1 0]_unless_another_is_named": {"strain_%": [-1.0, 0.0, 1.0], "stress_GPa": [-5.02, 0.0, 4.76], "volume_change_per_unit_strain": 0.7, "band_gap_eV": [2.122, 2.224, 2.128], "rise_of_the_valence_top_beyond_its_mean_slope_meV": [70, 0, 40], "what_spin–orbit_coupling_would_add_to_that_rise_meV": [-6, 0, -4], "charge_+1": {"change_in_formation_energy_meV": [78, 0, 25], "the_same_at_the_conduction_band_meV": [-23, 0, -71], "mean_distance_from_Mn_to_its_4_nearest_C_Å": [1.902, 1.907, 1.914]}, "charge_0": {"direction": ["[1 0 -1]", null, "[1 1 0]"], "change_in_formation_energy_meV": [-17, 0, -79], "mean_distance_from_Mn_to_its_4_nearest_C_Å": [1.954, 1.961, 1.968]}, "charge_-1": {"direction": ["[1 1 0]", null, "[0 1 1]"], "change_in_formation_energy_meV": [-56, 0, -137], "mean_distance_from_Mn_to_its_4_nearest_C_Å": [2.005, 2.01, 2.015]}, "(+1/0)_above_the_valence_band_eV": [1.062, 1.158, 1.054], "(0/-1)_above_the_valence_band_eV": [1.595, 1.633, 1.575]}}, "run_times": ["HSE06 relaxation and search for lower states of the perfect supercell, in the DFT code (256 atoms): 32 s on one H200.", "HSE06 relaxation and search for lower states, in the DFT code, 3 runs (256 atoms): 28 to 46 s each on one H200.", "HSE06 relaxations and searches for lower states under strain of the perfect supercell, in the DFT code, 5 runs (256 atoms): 44 to 83 s each on one H200.", "HSE06 relaxations and searches for lower states under strain of the perfect supercell, in the DFT code, 2 runs (256 atoms): 42 to 48 s each on one H100.", "HSE06 relaxations and searches for lower states under strain, in the DFT code (256 atoms): 193 s on one H100.", "HSE06 relaxations and searches for lower states under strain, in the DFT code, 2 runs (256 atoms): 199 to 208 s each on one H200.", "DD-r²SCAN relaxation and search for lower states of the perfect supercell, in the DFT code (256 atoms): 44 s on one H200.", "DD-r²SCAN relaxation and search for lower states, in the DFT code, 3 runs (256 atoms): 47 to 71 s each on one H200.", "r²SCAN relaxation and search for lower states of the perfect supercell, in the DFT code (256 atoms): 160 s on 8 vCPUs (AMD EPYC).", "r²SCAN relaxation and search for lower states, in the DFT code, 3 runs (256 atoms): 301 to 340 s each on 8 vCPUs (AMD EPYC)."]}